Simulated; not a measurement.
{"subject": "Diffusion of W along the coincidence interface of Ru(0001) with Ti-terminated TiN(111)", "series": ["Solutes and the host's own atoms diffusing along the coincidence interface of Ru(0001) with Ti-terminated TiN(111), in which the moving element changes", "Diffusion of W along interfaces of Ru (hcp), in which the liner or cap changes"], "method": "Plane-wave PAW r²SCAN, at a cutoff of 510 eV, with no spin–orbit coupling, zero-point energy, tunnelling or entropy. The periodic cell has 187 sites and one defect, 10.8 Å from its images. Its size is fixed, as are the atoms at its second interface, 12.9 Å away through the Ru and 9.5 Å on the other side. The perfect crystal's cell has 96 sites, and meshes that are about as dense. A learned potential proposed the defect's forms and the hops between them, some of several atoms at once, from 4.5 Å into the Ru, where heights are negative, to 1.0 Å beyond the interface. The guest wasn't tried on the sites of the TiN or inside that, where it may lie lower. An optimiser of ours then relaxed on r²SCAN's forces the forms that might be lowest, and the forms and saddles of the lowest routes, aiming at 0.03 eV/Å, on 4 k-points and with a Gaussian smearing of 0.25 eV. Those runs had no spin. It passed by those of the host's hops that the potential, corrected by the case's DFT results, put about 0.3 eV or more under their route's top. Hops in which atoms pass from site to site in a ring round the cell were left out. Each relaxed hop was traced from end to end, in steps that move no atom by more than about 1 Å, so a short one may have no points but its ends and its top. No frequencies were calculated. Each energy is a single point on 25 k-points, with a search for lower electronic states, extrapolated from a smearing of 0.15 eV. There the program solves a few k-points and interpolates to the rest, and the search's trials take a coarser mesh. The other methods are such single points on r²SCAN's deciding structures, on 25 k-points, scaled to their own volume of Ru: PBEsol (480 eV, lengths × 0.9954) and RPBE (480 eV, lengths × 1.0116). Lengths, charges and moments are r²SCAN's. A route is a chain of hops that carries W on without end, at least partly along the named direction, and its migration barrier is its highest point over that defect's lowest form. A guest and its vacancy or extra atom travel together, within about half the cell's width, so routes on which they part are left out. Each activation energy counts from the lowest state in its own cell, so where the interface binds the mover it can have a higher one than the crystal and still carry more. An activation energy adds the cost of forming that defect from the lowest state of W in the same cell, with the host's atoms taken from or given to the perfect crystal.", "known_errors": "In random cases without a gap, a second search, twice as hard and on another potential, changed the easiest direction's value by 0.03 eV on average (2% of the mean value), and by over 0.1 eV in 4 of 32, and the other direction's by 0.02 eV on average (1% of the mean value), and by over 0.1 eV in 3 of 32. In tests, mostly of metals' grain boundaries, a new search in a cell of about twice the area changed the easiest direction's value by 0.15 eV on average (8% of the mean value), and by over 0.1 eV in 7 of 12, and the other direction's by 0.13 eV on average (6% of the mean value), and by over 0.1 eV in 3 of 11. One ordered boundary or interface at 0 K isn't a real one, which is more disordered and has many routes.", "lab_check": "This sort missed its lab check, of activation energies along wires' interfaces. Differences between liners or caps were off by 0.39 eV, or 128% of their measured size. Real liners and caps are often amorphous, and ours are crystals.", "clean_interface": {"method": "r²SCAN", "surface_cells_of_wire_and_partner": [16, 13], "angle_between_their_shortest_lattice_vectors_deg": 13.9, "wire_strain_percent": 0, "partner_principal_strains_percent": [0.3, 0.3], "wire_thickness_A": 12.9, "partner_thickness_A": 9.5, "wire_atoms_in_a_full_layer": 16, "wire_atoms_added_at_the_interface": 0, "wires_outer_layers": [{"atoms": 16, "spacing_from_the_partners_first_layer_A": 2.24}], "pairs_across_the_interface": {"Ru-N": {"shortest_A": 3.45}, "Ru-Ti": {"shortest_A": 2.41, "within_3.67_A": {"pairs_per_nm2": 53.3, "mean_A": 2.99}}}, "work_of_separation_J_m2": 5.19, "work_of_parting_one_layer_within_the_wire_J_m2": 4.95, "found_by": "learned potentials' searches over translations and the number of the wire's atoms, with the lowest forms relaxed in r²SCAN. The orientation and termination were chosen, and the interface was kept sharp."}, "in_the_perfect_crystal": [{"defect": "W on a site", "searched": {"PET-MAD": {"starts": 5, "forms": 1}, "r²SCAN": {"forms": 1}}, "forms": [{"form": "A", "W": {"neighbours_A": {"Ru": [2.65, 2.65, 2.65, 2.65, 2.65, 2.65, 2.72, 2.72, 2.72, 2.72, 2.72, 2.72]}, "next_atom_beyond_those_A": 3.78, "Voronoi_volume_A3": 13.7, "from_the_nearest_Ru_site_A": 0.0, "Bader_charge_e": 0.91}, "over_the_lowest_form_eV": {"r²SCAN": 0.0}}], "lowest_form_over_the_lowest_state_of_W_here_eV": {"r²SCAN": 0.0, "PBEsol": 0.0, "RPBE": 0.0}}, {"defect": "W in place of Ru, with one Ru vacancy", "searched": {"PET-MAD": {"starts": 40, "forms": 15, "paths": 51}, "r²SCAN": {"forms": 11, "paths": 4, "further_tops_looked_at": 9}}, "forms": [{"form": "A", "W": {"neighbours_A": {"Ru": [2.65, 2.65, 2.65, 2.65, 2.65, 2.65, 2.72, 2.72, 2.72, 2.72, 2.73, 2.74]}, "next_atom_beyond_those_A": 3.77, "Voronoi_volume_A3": 13.7, "from_the_nearest_Ru_site_A": 0.0, "Bader_charge_e": 0.93}, "emptiest_Ru_site_before_it_was_emptied": {"neighbours_A": {"Ru": [2.64, 2.64, 2.64, 2.64, 2.64, 2.64, 2.7, 2.7, 2.7, 2.7, 2.7, 2.7]}, "next_atom_beyond_those_A": 3.78, "Voronoi_volume_A3": 13.5}, "nearest_atom_to_that_site_now_A": 2.61, "W_to_that_A": 5.41, "over_the_lowest_form_eV": {"r²SCAN": 0.0}}, {"form": "B", "W": {"neighbours_A": {"Ru": [2.63, 2.63, 2.64, 2.64, 2.68, 2.68, 2.68, 2.72, 2.72, 2.77, 2.77]}, "next_atom_beyond_those_A": 3.72, "Voronoi_volume_A3": 14.9, "from_the_nearest_Ru_site_A": 0.08, "Bader_charge_e": 0.89}, "emptiest_Ru_site_before_it_was_emptied": {"neighbours_A": {"Ru": [2.64, 2.64, 2.64, 2.64, 2.64, 2.64, 2.7, 2.7, 2.7, 2.7, 2.7, 2.7]}, "next_atom_beyond_those_A": 3.78, "Voronoi_volume_A3": 13.5}, "nearest_atom_to_that_site_now_A": 2.57, "W_to_that_A": 2.57, "over_the_lowest_form_eV": {"r²SCAN": 0.04}}, {"form": "C", "W": {"neighbours_A": {"Ru": [2.65, 2.65, 2.65, 2.65, 2.65, 2.66, 2.71, 2.72, 2.72, 2.72, 2.72, 2.76]}, "next_atom_beyond_those_A": 3.77, "Voronoi_volume_A3": 13.7, "from_the_nearest_Ru_site_A": 0.0, "Bader_charge_e": 0.91}, "emptiest_Ru_site_before_it_was_emptied": {"neighbours_A": {"Ru": [2.64, 2.64, 2.64, 2.64, 2.64, 2.64, 2.7, 2.7, 2.7, 2.7, 2.7, 2.7]}, "next_atom_beyond_those_A": 3.78, "Voronoi_volume_A3": 13.5}, "nearest_atom_to_that_site_now_A": 2.6, "W_to_that_A": 4.65, "over_the_lowest_form_eV": {"r²SCAN": 0.07}}, {"form": "D", "W": {"neighbours_A": {"Ru": [2.65, 2.65, 2.65, 2.65, 2.66, 2.66, 2.72, 2.72, 2.72, 2.72, 2.73, 2.73]}, "next_atom_beyond_those_A": 3.78, "Voronoi_volume_A3": 13.7, "from_the_nearest_Ru_site_A": 0.0, "Bader_charge_e": 0.91}, "emptiest_Ru_site_before_it_was_emptied": {"neighbours_A": {"Ru": [2.64, 2.64, 2.64, 2.64, 2.64, 2.64, 2.7, 2.7, 2.7, 2.7, 2.7, 2.7]}, "next_atom_beyond_those_A": 3.78, "Voronoi_volume_A3": 13.5}, "nearest_atom_to_that_site_now_A": 2.61, "W_to_that_A": 6.02, "over_the_lowest_form_eV": {"r²SCAN": 0.08}}], "lowest_form_over_the_lowest_state_of_W_here_eV": {"r²SCAN": 2.81, "PBEsol": 3.04, "RPBE": 2.65}, "main_hops": [{"hop": 1, "between_forms": ["B", "B"], "atoms_that_move_A": [["W", 2.49]], "W_at_the_top": {"neighbours_A": {"Ru": [2.45, 2.45, 2.45, 2.46]}, "next_atom_beyond_those_A": 2.98, "Voronoi_volume_A3": 17.3, "Bader_charge_e": 0.87}, "top_over_its_two_ends_eV": {"r²SCAN": [1.81, 1.81]}, "top_over_the_lowest_form_eV": {"r²SCAN": 1.85}}, {"hop": 2, "between_forms": ["C", "B"], "atoms_that_move_A": [["Ru", 2.67]], "Ru_at_the_top": {"neighbours_A": {"Ru": [2.4, 2.44, 2.44, 2.54, 2.79, 2.8, 2.83, 2.84]}, "next_atom_beyond_those_A": 3.45, "Voronoi_volume_A3": 16.7, "Bader_charge_e": 0.08}, "top_over_its_two_ends_eV": {"r²SCAN": [2.29, 2.33]}, "top_over_the_lowest_form_eV": {"r²SCAN": 2.37}}, {"hop": 3, "between_forms": ["D", "A"], "atoms_that_move_A": [["Ru", 2.57]], "Ru_at_the_top": {"neighbours_A": {"Ru": [2.45, 2.45, 2.45, 2.45]}, "next_atom_beyond_those_A": 2.94, "Voronoi_volume_A3": 17.2, "Bader_charge_e": 0.08}, "top_over_its_two_ends_eV": {"r²SCAN": [2.3, 2.38]}, "top_over_the_lowest_form_eV": {"r²SCAN": 2.38}}, {"hop": 4, "between_forms": ["D", "C"], "atoms_that_move_A": [["Ru", 2.69]], "Ru_at_the_top": {"neighbours_A": {"Ru": [2.39, 2.44, 2.44, 2.55, 2.8, 2.81, 2.81, 2.82]}, "next_atom_beyond_those_A": 3.47, "Voronoi_volume_A3": 16.7, "Bader_charge_e": 0.09}, "top_over_its_two_ends_eV": {"r²SCAN": [2.38, 2.38]}, "top_over_the_lowest_form_eV": {"r²SCAN": 2.46}}], "lowest_route_in_any_direction": {"hops_in_a_repeat": 14, "repeat_A": 4.26, "highest_hop": 4, "migration_barrier_eV": {"r²SCAN": 2.46, "PBEsol": 2.52, "RPBE": 2.26}}}, {"defect": "W as an interstitial, or on a site beside an interstitial Ru atom", "not_calculated": "The learned potential put this defect's forms, and any routes that it found, over 1 eV above another's."}], "at_the_interface": [{"defect": "W on a site", "searched": {"PET-MAD": {"starts": 28, "forms": 12}, "r²SCAN": {"forms": 6}}, "forms": [{"form": "A", "W": {"height_A": -3.18, "neighbours_A": {"Ru": [2.64, 2.64, 2.64, 2.69, 2.69, 2.69, 2.71, 2.71, 2.71, 2.71, 2.71, 2.71]}, "next_atom_beyond_those_A": 3.77, "Voronoi_volume_A3": 13.7, "from_the_nearest_Ru_site_A": 0.04, "Bader_charge_e": 0.92}, "over_the_lowest_form_eV": {"r²SCAN": 0.0}}, {"form": "B", "W": {"height_A": -3.21, "neighbours_A": {"Ru": [2.61, 2.65, 2.66, 2.68, 2.68, 2.7, 2.7, 2.7, 2.71, 2.71, 2.72, 2.73]}, "next_atom_beyond_those_A": 3.75, "Voronoi_volume_A3": 13.7, "from_the_nearest_Ru_site_A": 0.04, "Bader_charge_e": 0.92}, "over_the_lowest_form_eV": {"r²SCAN": 0.02}}, {"form": "C", "W": {"height_A": -3.22, "neighbours_A": {"Ru": [2.64, 2.65, 2.65, 2.67, 2.67, 2.7, 2.71, 2.71, 2.71, 2.71, 2.71, 2.73]}, "next_atom_beyond_those_A": 3.67, "Voronoi_volume_A3": 13.7, "from_the_nearest_Ru_site_A": 0.03, "Bader_charge_e": 0.92}, "over_the_lowest_form_eV": {"r²SCAN": 0.04}}], "lowest_form_over_the_lowest_state_of_W_here_eV": {"r²SCAN": 0.0, "PBEsol": 0.0, "RPBE": 0.0}}, {"defect": "W in place of Ru, with one Ru vacancy", "searched": {"PET-MAD": {"starts": 292, "forms": 269, "paths": 540}, "r²SCAN": {"forms": 36, "paths": 14, "further_tops_looked_at": 7}}, "forms": [{"form": "A", "W": {"height_A": -3.2, "neighbours_A": {"Ru": [2.61, 2.65, 2.67, 2.67, 2.67, 2.69, 2.7, 2.7, 2.7, 2.71, 2.73, 2.77]}, "next_atom_beyond_those_A": 3.73, "Voronoi_volume_A3": 13.8, "from_the_nearest_Ru_site_A": 0.07, "Bader_charge_e": 0.92}, "emptiest_Ru_site_before_it_was_emptied": {"height_A": -1.21, "neighbours_A": {"Ti": [2.41], "Ru": [2.59, 2.59, 2.63, 2.67, 2.67, 2.68, 2.68, 2.69, 2.75]}, "next_atom_beyond_those_A": 3.48, "Voronoi_volume_A3": 14.1}, "nearest_atom_to_that_site_now_A": 2.18, "W_to_that_A": 4.5, "over_the_lowest_form_eV": {"r²SCAN": 0.0}}, {"form": "B", "W": {"height_A": -3.21, "neighbours_A": {"Ru": [2.64, 2.64, 2.66, 2.66, 2.66, 2.71, 2.72, 2.72, 2.72, 2.73, 2.73, 2.73]}, "next_atom_beyond_those_A": 3.62, "Voronoi_volume_A3": 13.8, "from_the_nearest_Ru_site_A": 0.07, "Bader_charge_e": 0.92}, "emptiest_Ru_site_before_it_was_emptied": {"height_A": -1.21, "neighbours_A": {"Ti": [2.41], "Ru": [2.59, 2.59, 2.63, 2.67, 2.67, 2.68, 2.68, 2.69, 2.75]}, "next_atom_beyond_those_A": 3.48, "Voronoi_volume_A3": 14.1}, "nearest_atom_to_that_site_now_A": 2.18, "W_to_that_A": 4.68, "over_the_lowest_form_eV": {"r²SCAN": 0.04}}, {"form": "C", "W": {"height_A": -3.15, "neighbours_A": {"Ru": [2.61, 2.61, 2.63, 2.64, 2.7, 2.7, 2.71, 2.72, 2.74, 2.76, 2.79]}, "next_atom_beyond_those_A": 3.56, "Voronoi_volume_A3": 14.9, "from_the_nearest_Ru_site_A": 0.14, "Bader_charge_e": 0.9}, "emptiest_Ru_site_before_it_was_emptied": {"height_A": -1.21, "neighbours_A": {"Ti": [2.41], "Ru": [2.59, 2.59, 2.63, 2.67, 2.67, 2.68, 2.68, 2.69, 2.75]}, "next_atom_beyond_those_A": 3.48, "Voronoi_volume_A3": 14.1}, "nearest_atom_to_that_site_now_A": 2.17, "W_to_that_A": 2.48, "over_the_lowest_form_eV": {"r²SCAN": 0.05}}, {"form": "D", "W": {"height_A": -3.2, "neighbours_A": {"Ru": [2.58, 2.66, 2.66, 2.67, 2.67, 2.7, 2.7, 2.72, 2.72, 2.74, 2.76]}, "next_atom_beyond_those_A": 3.67, "Voronoi_volume_A3": 14.8, "from_the_nearest_Ru_site_A": 0.07, "Bader_charge_e": 0.89}, "emptiest_Ru_site_before_it_was_emptied": {"height_A": -3.3, "neighbours_A": {"Ru": [2.59, 2.6, 2.6, 2.62, 2.63, 2.67, 2.69, 2.69, 2.71, 2.72, 2.72, 2.73]}, "next_atom_beyond_those_A": 3.72, "Voronoi_volume_A3": 13.3}, "nearest_atom_to_that_site_now_A": 2.38, "W_to_that_A": 2.66, "over_the_lowest_form_eV": {"r²SCAN": 0.57}}, {"form": "E", "W": {"height_A": -3.28, "neighbours_A": {"Ru": [2.59, 2.62, 2.63, 2.64, 2.65, 2.67, 2.67, 2.7, 2.74, 2.76, 2.77]}, "next_atom_beyond_those_A": 3.67, "Voronoi_volume_A3": 14.5, "from_the_nearest_Ru_site_A": 0.06, "Bader_charge_e": 0.89}, "emptiest_Ru_site_before_it_was_emptied": {"height_A": -3.24, "neighbours_A": {"Ru": [2.62, 2.62, 2.62, 2.64, 2.68, 2.69, 2.69, 2.7, 2.7, 2.7, 2.71, 2.72]}, "next_atom_beyond_those_A": 3.74, "Voronoi_volume_A3": 13.5}, "nearest_atom_to_that_site_now_A": 2.48, "W_to_that_A": 2.65, "over_the_lowest_form_eV": {"r²SCAN": 1.05}}], "lowest_form_over_the_lowest_state_of_W_here_eV": {"r²SCAN": 1.69, "PBEsol": 1.82, "RPBE": 1.58}, "main_hops": [{"hop": 1, "between_forms": ["one that isn't listed", "one that isn't listed"], "atoms_that_move_A": [["Ru", 2.6]], "Ru_at_the_top": {"height_A": -2.16, "neighbours_A": {"W": [2.44], "Ru": [2.51, 2.52, 2.56]}, "next_atom_beyond_those_A": 2.86, "Voronoi_volume_A3": 17.1, "Bader_charge_e": -0.18}, "top_over_the_lowest_form_eV": {"r²SCAN": 2.59}}, {"hop": 2, "between_forms": ["E", "one that isn't listed"], "atoms_that_move_A": [["Ru", 2.4]], "Ru_at_the_top": {"height_A": -2.14, "neighbours_A": {"W": [2.47], "Ru": [2.49, 2.56, 2.56]}, "next_atom_beyond_those_A": 2.93, "Voronoi_volume_A3": 17.6, "Bader_charge_e": -0.14}, "top_over_the_lowest_form_eV": {"r²SCAN": 2.61}}, {"hop": 3, "between_forms": ["E", "D"], "atoms_that_move_A": [["W", 2.6]], "W_at_the_top": {"height_A": -3.15, "neighbours_A": {"Ru": [2.39, 2.46, 2.51, 2.51, 2.74, 2.85, 2.89, 2.9, 3.14]}, "next_atom_beyond_those_A": 3.47, "Voronoi_volume_A3": 16.7, "Bader_charge_e": 0.9}, "top_over_its_two_ends_eV": {"r²SCAN": [1.62, 2.1]}, "top_over_the_lowest_form_eV": {"r²SCAN": 2.67}}], "lowest_route_along_[2-1-10]": {"hops_in_a_repeat": 26, "repeat_A": {"[2-1-10]": 10.82, "[01-10]": 0.0}, "highest_hop": 3, "migration_barrier_eV": {"r²SCAN": 2.67, "PBEsol": 2.79, "RPBE": 2.53}}, "lowest_route_along_[01-10]": {"hops_in_a_repeat": 26, "repeat_A": {"[2-1-10]": 5.41, "[01-10]": 9.37}, "highest_hop": 3, "migration_barrier_eV": {"r²SCAN": 2.67, "PBEsol": 2.79, "RPBE": 2.53}}}, {"defect": "W as an interstitial, or on a site beside an interstitial Ru atom", "not_calculated": "The learned potential put this defect's forms, and any routes that it found, over 1 eV above another's."}], "result": {"in the perfect crystal": {"carried_in_r²SCAN_by": "W in place of Ru, with one Ru vacancy", "activation_energy_eV": {"r²SCAN": 5.27, "PBEsol": 5.56, "RPBE": 4.9}}, "along [2-1-10]": {"carried_in_r²SCAN_by": "W in place of Ru, with one Ru vacancy", "activation_energy_eV": {"r²SCAN": 4.36, "PBEsol": 4.61, "RPBE": 4.11}}, "along [01-10]": {"carried_in_r²SCAN_by": "W in place of Ru, with one Ru vacancy", "activation_energy_eV": {"r²SCAN": 4.36, "PBEsol": 4.61, "RPBE": 4.11}}, "segregation_energy_eV_negative_if_bound": {"r²SCAN": -0.11, "PBEsol": -0.11, "RPBE": -0.09}, "easiest_top_over_the_lowest_state_in_the_perfect_crystal_eV": {"r²SCAN": 4.25, "PBEsol": 4.5, "RPBE": 4.02}, "easiest_direction_less_the_perfect_crystal_eV": {"r²SCAN": -0.91, "PBEsol": -0.95, "RPBE": -0.79}, "agreement": "The methods agree on the sign. In r²SCAN, PBEsol and RPBE the activation energy is lower along the interface. They span 0.16 eV, or 17% of the largest.", "with_the_segregation_energy_counted": {"about": "That difference plus the segregation energy is the change in the activation energy of the flux of W, while it's dilute and in equilibrium with the perfect crystal. A strongly bound one soon fills its sites, and then gains less.", "easiest_direction_less_the_perfect_crystal_eV": {"r²SCAN": -1.02, "PBEsol": -1.06, "RPBE": -0.89}, "agreement": "The methods agree on the sign. In r²SCAN, PBEsol and RPBE that flux has a lower activation energy along the interface. They span 0.17 eV, or 16% of the largest."}, "log10_rates": {"about": "The common logarithm of (kT/h) exp(−E/kT), per second, with that activation energy as E. The prefactor is assumed, and entropies and correlation are left out, so it may be off by a few powers of ten.", "at_100_C": {"easiest direction": {"r²SCAN": -46.0, "PBEsol": -49.4, "RPBE": -42.6, "spread": 6.8}, "perfect crystal": {"r²SCAN": -58.3, "PBEsol": -62.2, "RPBE": -53.3, "spread": 8.9}}, "at_400_C": {"easiest direction": {"r²SCAN": -19.5, "PBEsol": -21.4, "RPBE": -17.6, "spread": 3.8}, "perfect crystal": {"r²SCAN": -26.3, "PBEsol": -28.5, "RPBE": -23.5, "spread": 5.0}}}}, "structures": {"of": "W in place of Ru, with one Ru vacancy, at the interface, relaxed in r²SCAN", "cell_A": [[10.8172, 0.0, 0.0], [-5.4086, 9.368, 0.0], [5.4086, -3.1227, 22.3658]], "interface_at_z_A": 11.18, "symbols": "N N N N N N N N N N N N N Ti Ti Ti Ti Ti Ti Ti Ti Ti Ti Ti Ti Ti Ru Ru Ru Ru Ru Ru Ru Ru Ru Ru Ru Ru Ru Ru Ru Ru Ti Ti Ti Ti Ti Ti Ti Ti Ti Ti Ti Ti Ti N N N N N N N N N N N N N Ti Ti Ti Ti Ti Ti Ti Ti Ti Ti Ti Ti Ti N N N N N N N N N N N N N Ti Ti Ti Ti Ti Ti Ti Ti Ti Ti Ti Ti Ti Ru Ru Ru Ru Ru Ru Ru Ru Ru Ru Ru Ru Ru Ru Ru Ru Ru Ru Ru Ru Ru Ru Ru Ru Ru Ru Ru Ru Ru Ru Ru Ru Ru Ru Ru Ru Ru Ru Ru Ru Ru Ru Ru Ru Ru Ru Ru Ru Ru Ru Ru Ru Ru Ru Ru Ru Ru Ru Ru Ru Ru Ru Ru Ru Ru Ru Ru Ru Ru Ru Ru Ru Ru Ru Ru Ru Ru Ru W", "lowest_form_A": [[9.99, 3.34, 18.35], [12.06, 1.21, 18.32], [2.09, 4.08, 18.36], [14.12, -0.96, 18.36], [4.12, 1.94, 18.35], [5.0, 4.84, 18.37], [0.02, 6.22, 18.4], [6.19, -0.24, 18.4], [7.04, 2.65, 18.37], [7.91, 5.51, 18.37], [8.33, -2.35, 18.4], [9.15, 0.51, 18.36], [11.24, -1.65, 18.35], [8.7, 2.21, 19.55], [10.82, 0.04, 19.5], [11.66, 2.86, 19.5], [12.87, -2.19, 19.55], [2.87, 0.72, 19.5], [3.78, 3.61, 19.55], [9.57, 5.0, 19.54], [4.91, -1.5, 19.53], [5.77, 1.47, 19.54], [6.65, 4.33, 19.54], [1.76, 5.74, 19.53], [7.88, -0.61, 19.53], [4.61, 6.52, 19.54], [1.18, 5.91, 21.86], [5.34, -1.08, 21.86], [3.97, 1.2, 21.75], [2.53, 3.52, 21.76], [3.86, 5.81, 21.76], [8.02, -1.2, 21.86], [6.76, 1.18, 21.76], [5.32, 3.51, 21.74], [6.6, 5.89, 21.74], [10.68, -1.15, 21.75], [9.41, 1.17, 21.76], [8.02, 3.59, 21.74], [9.32, 6.0, 21.76], [13.42, -1.06, 21.76], [12.06, 1.21, 21.77], [10.7, 3.58, 21.75], [7.52, 7.16, 12.29], [9.52, 5.03, 12.29], [4.99, -1.44, 12.31], [0.71, 2.86, 12.28], [1.62, 5.77, 12.34], [7.87, -0.75, 12.33], [2.92, 0.75, 12.09], [3.7, 3.63, 12.27], [4.58, 6.43, 12.28], [10.79, -0.12, 12.33], [5.81, 1.48, 12.27], [6.64, 4.31, 12.31], [8.68, 2.13, 12.3], [-1.65, 6.71, 13.48], [0.38, 4.55, 13.47], [1.23, 7.44, 13.51], [2.45, 2.39, 13.39], [3.29, 5.3, 13.48], [9.53, -1.24, 13.49], [4.53, 0.26, 13.42], [5.36, 3.14, 13.45], [6.24, 6.0, 13.47], [12.49, -0.49, 13.4], [7.44, 0.93, 13.48], [8.29, 3.81, 13.47], [10.35, 1.62, 13.45], [7.9, 5.51, 14.68], [9.96, 3.34, 14.67], [-0.01, 6.23, 14.68], [12.06, 1.18, 14.61], [2.05, 4.07, 14.66], [2.89, 6.97, 14.68], [3.3, -0.96, 14.63], [4.12, 1.91, 14.63], [4.96, 4.81, 14.68], [11.22, -1.7, 14.68], [6.2, -0.25, 14.67], [7.03, 2.62, 14.68], [9.12, 0.47, 14.68], [9.56, 5.03, 15.92], [11.63, 2.87, 15.89], [1.65, 5.76, 15.93], [2.89, 0.72, 15.88], [3.72, 3.6, 15.9], [4.57, 6.49, 15.92], [4.97, -1.44, 15.92], [5.79, 1.44, 15.91], [6.64, 4.32, 15.92], [12.89, -2.16, 15.9], [7.88, -0.72, 15.93], [8.71, 2.15, 15.91], [10.81, -0.0, 15.9], [8.31, 3.83, 17.16], [10.39, 1.67, 17.15], [0.41, 4.56, 17.17], [12.48, -0.47, 17.15], [2.48, 2.41, 17.14], [3.32, 5.3, 17.16], [9.15, 6.72, 17.16], [4.56, 0.24, 17.16], [5.38, 3.13, 17.15], [6.24, 6.02, 17.16], [6.64, -1.92, 17.2], [7.46, 0.97, 17.16], [9.56, -1.19, 17.17], [10.7, 0.46, 1.59], [9.37, 2.79, 1.56], [8.02, 5.12, 1.53], [6.65, 7.46, 1.56], [2.6, 0.41, 1.6], [1.27, 2.79, 1.59], [-0.07, 5.12, 1.54], [-1.45, 7.44, 1.54], [5.29, 0.42, 1.53], [3.96, 2.77, 1.55], [2.62, 5.14, 1.54], [1.25, 7.47, 1.51], [7.98, 0.45, 1.54], [6.65, 2.78, 1.52], [5.31, 5.14, 1.53], [3.95, 7.49, 1.54], [9.36, -0.32, 3.65], [8.02, 2.01, 3.65], [6.67, 4.35, 3.64], [5.31, 6.7, 3.67], [1.25, -0.33, 3.67], [-0.1, 2.02, 3.69], [-1.44, 4.36, 3.66], [-2.8, 6.68, 3.66], [3.97, -0.35, 3.66], [2.62, 2.01, 3.68], [1.27, 4.37, 3.66], [-0.09, 6.69, 3.65], [6.66, -0.34, 3.65], [5.32, 2.0, 3.66], [3.97, 4.36, 3.64], [2.61, 6.7, 3.64], [8.03, 0.47, 5.83], [6.68, 2.81, 5.83], [5.33, 5.14, 5.83], [3.97, 7.49, 5.83], [10.74, 0.46, 5.82], [9.38, 2.82, 5.83], [8.02, 5.15, 5.83], [6.67, 7.49, 5.82], [2.62, 0.45, 5.8], [1.28, 2.81, 5.8], [-0.09, 5.15, 5.83], [-1.44, 7.49, 5.83], [5.33, 0.45, 5.82], [3.98, 2.8, 5.82], [2.63, 5.15, 5.83], [1.27, 7.49, 5.83], [9.41, -0.29, 7.94], [8.06, 2.05, 7.94], [6.69, 4.36, 7.97], [12.12, -0.28, 7.95], [10.76, 2.05, 7.92], [9.38, 4.4, 7.94], [8.02, 6.72, 7.96], [3.94, -0.29, 7.94], [2.65, 1.98, 7.89], [1.28, 4.39, 7.93], [-0.09, 6.73, 7.94], [6.71, -0.31, 7.94], [5.36, 2.01, 7.95], [3.96, 4.34, 7.93], [2.62, 6.7, 7.94], [8.09, 0.5, 10.08], [6.74, 2.81, 10.1], [5.3, 5.08, 10.12], [3.9, 7.55, 10.1], [10.77, 0.56, 10.04], [9.46, 2.9, 10.09], [7.99, 5.19, 10.12], [6.58, 7.55, 10.1], [1.39, 2.81, 9.98], [-0.03, 5.22, 10.07], [-1.47, 7.54, 10.08], [5.34, 0.4, 10.06], [4.0, 2.66, 10.06], [2.64, 5.17, 10.08], [1.28, 7.49, 10.06], [5.32, 6.69, 7.98]], "top_of_the_easiest_route_A": [[9.99, 3.34, 18.35], [12.06, 1.21, 18.32], [2.09, 4.08, 18.36], [14.12, -0.96, 18.36], [4.12, 1.94, 18.35], [5.0, 4.84, 18.37], [0.02, 6.22, 18.4], [6.19, -0.24, 18.4], [7.04, 2.65, 18.37], [7.91, 5.51, 18.37], [8.33, -2.35, 18.4], [9.15, 0.51, 18.36], [11.24, -1.65, 18.35], [8.7, 2.21, 19.55], [10.82, 0.04, 19.5], [11.66, 2.86, 19.5], [12.87, -2.19, 19.55], [2.87, 0.72, 19.5], [3.78, 3.61, 19.55], [9.57, 5.0, 19.54], [4.91, -1.5, 19.53], [5.77, 1.47, 19.54], [6.65, 4.33, 19.54], [1.76, 5.74, 19.53], [7.88, -0.61, 19.53], [4.61, 6.52, 19.54], [1.18, 5.91, 21.86], [5.34, -1.08, 21.86], [3.97, 1.2, 21.75], [2.53, 3.52, 21.76], [3.86, 5.81, 21.76], [8.02, -1.2, 21.86], [6.76, 1.18, 21.76], [5.32, 3.51, 21.74], [6.6, 5.89, 21.74], [10.68, -1.15, 21.75], [9.41, 1.17, 21.76], [8.02, 3.59, 21.74], [9.32, 6.0, 21.76], [13.42, -1.06, 21.76], [12.06, 1.21, 21.77], [10.7, 3.58, 21.75], [7.53, 7.18, 12.36], [9.52, 5.04, 12.29], [5.02, -1.44, 12.33], [0.73, 2.91, 12.31], [1.63, 5.78, 12.33], [7.9, -0.76, 12.32], [2.99, 0.77, 12.18], [3.73, 3.64, 12.27], [4.58, 6.44, 12.29], [10.84, -0.12, 12.3], [5.84, 1.47, 12.28], [6.64, 4.33, 12.29], [8.69, 2.13, 12.29], [-1.63, 6.72, 13.51], [0.39, 4.57, 13.48], [1.24, 7.44, 13.51], [2.47, 2.42, 13.41], [3.31, 5.31, 13.49], [9.57, -1.23, 13.48], [4.58, 0.25, 13.45], [5.38, 3.14, 13.45], [6.25, 6.0, 13.49], [12.52, -0.47, 13.43], [7.46, 0.93, 13.48], [8.3, 3.82, 13.46], [10.38, 1.63, 13.43], [7.92, 5.5, 14.69], [9.97, 3.35, 14.67], [0.01, 6.24, 14.69], [12.07, 1.2, 14.62], [2.07, 4.09, 14.66], [2.91, 6.98, 14.68], [3.33, -0.95, 14.66], [4.14, 1.93, 14.65], [4.98, 4.82, 14.68], [11.23, -1.68, 14.68], [6.23, -0.24, 14.68], [7.05, 2.63, 14.67], [9.14, 0.48, 14.66], [9.56, 5.03, 15.92], [11.64, 2.88, 15.89], [1.66, 5.77, 15.94], [2.9, 0.73, 15.89], [3.73, 3.61, 15.91], [4.58, 6.49, 15.93], [4.99, -1.44, 15.93], [5.8, 1.45, 15.92], [6.65, 4.32, 15.92], [12.9, -2.16, 15.91], [7.89, -0.72, 15.93], [8.72, 2.15, 15.91], [10.82, 0.0, 15.9], [8.32, 3.83, 17.16], [10.39, 1.67, 17.15], [0.41, 4.56, 17.17], [12.48, -0.47, 17.15], [2.48, 2.41, 17.15], [3.33, 5.3, 17.16], [9.15, 6.72, 17.16], [4.56, 0.25, 17.16], [5.38, 3.13, 17.16], [6.25, 6.02, 17.16], [6.65, -1.92, 17.2], [7.47, 0.97, 17.16], [9.56, -1.19, 17.17], [10.68, 0.45, 1.6], [9.36, 2.79, 1.55], [8.01, 5.1, 1.52], [6.64, 7.46, 1.55], [2.59, 0.4, 1.59], [1.26, 2.78, 1.6], [-0.08, 5.11, 1.54], [-1.45, 7.44, 1.53], [5.28, 0.41, 1.53], [3.95, 2.77, 1.55], [2.61, 5.14, 1.55], [1.24, 7.46, 1.5], [7.98, 0.44, 1.53], [6.64, 2.77, 1.52], [5.3, 5.13, 1.52], [3.94, 7.49, 1.55], [9.33, -0.34, 3.67], [7.99, 2.01, 3.64], [6.65, 4.34, 3.65], [5.28, 6.68, 3.66], [1.23, -0.35, 3.68], [-0.12, 2.0, 3.68], [-1.46, 4.34, 3.65], [-2.79, 6.66, 3.6], [3.95, -0.36, 3.65], [2.6, 1.99, 3.68], [1.26, 4.36, 3.67], [-0.1, 6.68, 3.65], [6.64, -0.35, 3.64], [5.3, 1.99, 3.64], [3.95, 4.35, 3.65], [2.6, 6.69, 3.66], [7.94, 0.48, 5.8], [6.64, 2.8, 5.81], [5.28, 5.16, 5.82], [3.98, 7.47, 5.86], [10.71, 0.41, 5.84], [9.34, 2.8, 5.81], [7.99, 5.13, 5.83], [6.66, 7.45, 5.72], [2.56, 0.43, 5.81], [1.24, 2.79, 5.79], [-0.12, 5.14, 5.82], [-1.47, 7.46, 5.82], [5.29, 0.44, 5.8], [3.97, 2.79, 5.8], [2.61, 5.13, 5.83], [1.24, 7.47, 5.82], [9.16, -0.22, 7.92], [7.97, 2.08, 7.93], [6.61, 4.37, 7.96], [10.71, 2.03, 7.89], [9.36, 4.35, 7.93], [7.98, 6.69, 7.93], [3.92, -0.35, 7.9], [2.61, 2.04, 7.86], [1.24, 4.35, 7.91], [-0.11, 6.7, 7.94], [6.58, -0.33, 7.94], [5.3, 1.99, 7.93], [3.94, 4.3, 7.94], [2.61, 6.67, 7.95], [7.92, 0.47, 10.1], [6.66, 2.78, 10.09], [5.26, 5.08, 10.11], [3.87, 7.53, 10.06], [10.68, 0.48, 9.94], [9.41, 2.85, 10.07], [7.97, 5.13, 10.09], [6.55, 7.37, 10.3], [2.37, 0.33, 9.77], [1.29, 2.77, 9.98], [-0.06, 5.15, 10.08], [-1.52, 7.49, 10.1], [5.25, 0.37, 10.07], [3.93, 2.63, 10.07], [2.58, 5.11, 10.07], [1.23, 7.46, 10.07], [11.23, -1.4, 8.03]]}, "run_times": ["search for forms and paths on the learned potential PET-MAD, 18 runs (95 to 187 atoms): 2 to 2,807 s each on 8 vCPUs (AMD EPYC, Intel Xeon).", "search for forms and paths on the learned potential PET-MAD, 2 runs (186 to 188 atoms): 4,840 to 13,939 s each on 16 vCPUs (AMD EPYC).", "r²SCAN relaxations of forms, paths and saddles in the DFT code, 57 runs (186 to 187 atoms): 281 to 1,719 s each on 16 vCPUs (AMD EPYC, Intel Xeon).", "r²SCAN single point, with a search for lower electronic states, in the DFT code, in which at least one calculation stopped for want of memory: 318 s on 16 vCPUs (Intel Xeon).", "r²SCAN single point, with a search for lower electronic states, in the DFT code, 9 runs (186 to 187 atoms): 78 to 123 s each on one H100.", "r²SCAN single point, with a search for lower electronic states, in the DFT code, 2 runs (187 atoms): 2,015 to 2,104 s each on 16 vCPUs (AMD EPYC).", "PBEsol stresses of the perfect crystal, for its lattice, in the DFT code (2 atoms): 13 s on 16 vCPUs (AMD EPYC).", "PBEsol single point, with a search for lower electronic states, in the DFT code, 6 runs (186 to 187 atoms): 778 to 2,322 s each on 16 vCPUs (AMD EPYC, AMD EPYC 9755, Intel Xeon).", "RPBE stresses of the perfect crystal, for its lattice, in the DFT code (2 atoms): 13 s on 16 vCPUs (AMD EPYC).", "RPBE single point, with a search for lower electronic states, in the DFT code, in which at least one calculation stopped for want of memory: 770 s on 16 vCPUs (Intel Xeon).", "RPBE single point, with a search for lower electronic states, in the DFT code (187 atoms): 73 s on one H100.", "RPBE single point, with a search for lower electronic states, in the DFT code, 5 runs (186 to 187 atoms): 842 to 1,757 s each on 16 vCPUs (AMD EPYC, Intel Xeon).", "r²SCAN single point, with a search for lower electronic states, in the DFT code (187 atoms): 119 s on one H200.", "PBEsol single point, with a search for lower electronic states, in the DFT code (187 atoms): 71 s on one H200.", "RPBE single point, with a search for lower electronic states, in the DFT code (187 atoms): 74 s on one H200.", "r²SCAN relaxations of forms, paths and saddles in the DFT code, 19 runs (95 to 96 atoms): 252 to 1,654 s each on 8 vCPUs (AMD EPYC, Intel Xeon).", "r²SCAN single point, with a search for lower electronic states, in the DFT code, 10 runs (95 to 96 atoms): 584 to 4,119 s each on 8 vCPUs (AMD EPYC, Intel Xeon).", "PBEsol single point, with a search for lower electronic states, in the DFT code, 5 runs (95 to 96 atoms): 355 to 1,427 s each on 8 vCPUs (AMD EPYC, Intel Xeon).", "RPBE single point, with a search for lower electronic states, in the DFT code, 5 runs (95 to 96 atoms): 338 to 463 s each on 8 vCPUs (AMD EPYC)."]}